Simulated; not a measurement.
{"formula": "CuAl5Se8", "space_group": "C2", "property": "orbital make-up of the electronic states", "method": {"name": "r²SCAN, with Löwdin's projections of the states", "program": "our DFT code", "known_error": "In our tests on 61 crystals, our DFT code and VASP agreed within 0.05 eV on a centre and 1 point on a share nine times in ten, but another choice of orbitals often changes a share by 10 to 60% of itself, and typically moves a centre by 0.1 eV, or by 0.3 for an early metal's d and 0.7 for a metal's p."}, "notes": ["Our DFT code projects the states on free atoms' orbitals, made orthogonal by Löwdin's method, and our own script averages over energy, so counts and shares are approximate.", "A shell's centre is the mean energy of the middle 80% of its filled states, over all its element's atoms, and its marks are the means around their 10% and 90% points. Its count includes its share of the bonds, so a formally empty shell has one too.", "Energies are from the valence-band top, and states are counted down to −12 eV, or −17 for Al 3p and Se 4p. A shell may have gaps between its marks, so its centre is a mean and needn't be a level. Weight in a distant band can pull a mark far out, and the centre too.", "The shares of the highest filled and the lowest empty state are means over any states that are degenerate with them. Those within 0.3 eV can differ, since a flatter band nearby can outweigh that state.", "These states are calculated without spin–orbit coupling, which would split Se 4p.", "The remaining notes are on the crystal's structure and ground state.", "r²SCAN puts Cu's and Ag's filled d levels too high, so such a compound's gap is typically 0.6 to 1.1 eV too narrow, and can close."], "caution": "Some of these results are doubtful; see the notes after them.", "values": {"filled_shells": {"Cu 3d": {"electrons_per_atom": 9.8, "centre_eV": -1.09, "lower_mark_eV": -2.8, "upper_mark_eV": -0.2}, "Al 3p": {"electrons_per_atom": 1.6, "centre_eV": null, "lower_mark_eV": null, "upper_mark_eV": -2.4}, "Se 4p": {"electrons_per_atom": 4.6, "centre_eV": -3.31, "lower_mark_eV": -5.9, "upper_mark_eV": -1.3}}, "shares_within_0.3_eV_of_the_valence_band_top_percent": {"Cu 3d": 52, "Se 4p": 41, "Al 3p": 3, "the rest": 4}, "shares_within_0.3_eV_of_the_conduction_band_bottom_percent": {"Al 3p": 31, "Se 4p": 12, "the rest": 57}, "shares_of_the_highest_filled_state_percent": {"Se 4p": 48, "Cu 3d": 47, "Al 3p": 1, "the rest": 4}, "shares_of_the_lowest_empty_state_percent": {"Al 3p": 18, "Se 4p": 13, "the rest": 70}}, "structure": {"cell": {"a": 7.825, "b": 10.919, "c": 7.829, "beta": 90.22}, "sites": [["Cu", "2a", 0, 0, 0], ["Al", "2a", 0, 0.5138, 0], ["Al", "2b", 0, 0.502, 0.5], ["Al", "2b", 0, 0.9884, 0.5], ["Al", "4c", 0.2379, 0.7514, 0.2439], ["Se", "4c", 0.0023, 0.3729, 0.2481], ["Se", "4c", 0.0131, 0.8698, 0.7503], ["Se", "4c", 0.2462, 0.1287, 0.4942], ["Se", "4c", 0.2479, 0.1322, 0.0074]], "relaxed_in": "r²SCAN", "starting_structure": "a guess, made by putting other elements into another crystal's structure, and relaxing or resizing it with learned potentials"}, "ground_state": {"method": "r²SCAN", "program": "our DFT code", "energy_above_hull_meV_per_atom": 0, "magnetic_order": "none"}, "notes_on_the_results": {"notes": ["Part of Al 3p lies far down, among the s bands, which pull its lower mark down to −13.8 eV, and can pull its centre too, which comes out at −6.45 eV, so neither is given as a value.", "The rest of the states lies in shells that aren't named, such as most elements' outer s, or in no orbital, as between the atoms. At the conduction-band bottom it is so large that the named shells are a poor description. Most metals' empty p shells aren't projected on, so their neighbours' counts and shares take in part of that weight."]}, "run_times": {"this_property": ["Our DFT code, r²SCAN single point with density of states (14 atoms, 4×4×4 k-mesh, 567-point k-mesh for the density of states): 58 s on 16 vCPUs (AMD EPYC)."]}}